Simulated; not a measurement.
{"formula": "K3InSi2O7", "space_group": "P6_3/mmc", "property": "band gap", "method": {"name": "HSE06, without phonons or spin–orbit coupling, but for the values that name the coupling", "program": "dft", "known_error": "In our tests on crystals other than halides to which it gave 4 to 6 eV, HSE06 missed 14 measured band gaps by 0.4 eV on average, nearly always too narrow, and 28 edges of absorption by as much, either way."}, "structure": {"cell": {"a": 5.647, "c": 13.838}, "sites": [["K", "2b", 0, 0, 0.25], ["K", "4f", "1/3", "2/3", 0.5904], ["In", "2a", 0, 0, 0], ["Si", "4f", "1/3", "2/3", 0.1304], ["O", "2c", "1/3", "2/3", 0.25], ["O", "12k", 0.1756, 0.3512, 0.095]], "relaxed_in": "r²SCAN", "starting_structure": "a guess, made by putting other elements into another crystal's structure, and relaxing or resizing it with learned potentials"}, "values": {"band_gap_eV": 4.98, "gap_type": "direct", "valence_top_at": "Γ", "conduction_bottom_at": "Γ", "least_direct_gap_eV": 4.98, "band_gap_with_spin_orbit_eV": 4.98}, "ground_state": {"method": "r²SCAN", "program": "dft", "energy_above_hull_meV_per_atom": 0, "band_gap_eV": 3.91, "magnetic_order": "none"}, "notes_on_the_results": {"notes": ["Spin–orbit coupling doesn't change the gap in r²SCAN on this structure, and so is taken not to change HSE06's."]}, "run_times": {"this_property": ["HSE06 single point with band energies (26 atoms, 32 k-points, bands at 2 k-points): 37 s on 16 vCPUs (Intel Xeon).", "r²SCAN+SOC single point with band energies (26 atoms, 32 k-points, with a search for the band edges over many further k-points): 11 s on 16 vCPUs (Intel Xeon).", "Together these used 13 vCPU-minutes.", "Of these, the runs added for a study of the band edges with spin–orbit coupling (methods run: r²SCAN+SOC) used 2.9 vCPU-minutes.", "A calculation may also rest on runs that weren't added for it."]}}